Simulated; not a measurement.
{"formula": "BaCm2Si2S8", "space_group": "Cc", "property": "Bader charges", "method": {"name": "r²SCAN, with Bader's analysis of the density", "program": "our DFT code", "known_error": "In our tests on over 100 crystals, our DFT code's and VASP's mean charges of an element differed by 0.01 e in the median, and by about 0.3 e at most, in perchlorates, where our DFT code's match a calculation with all the electrons."}, "notes": ["Sites are numbered by element in the order of the structure's list, and are given only where an element's atoms differ by 0.05 e or more.", "A Bader charge is not an oxidation state: in a salt it's usually smaller, and in an alloy it also counts how the atoms share the space.", "Our own script averages the atoms' charges, and gives any maximum of the density on a bond between two like atoms of a non-metal or metalloid to those atoms.", "The values leave out spin–orbit coupling.", "The remaining notes are on the crystal's structure and ground state.", "Nearly all the compounds of Cm from which the hull is built are copies of like elements' compounds, so a missing competing phase is likelier than usual.", "The gap in r²SCAN is typically 20 to 30% too narrow, by our tests.", "With spin–orbit coupling a gap in r²SCAN is usually too narrow, so it needn't be nearer the real one than the gap without.", "r²SCAN can choose the wrong magnetic order, or give one to a crystal that really has none."], "caution": "The crystal's structure or ground state is in some doubt; see the notes after the results.", "structure": {"cell": {"a": 15.428, "b": 9.284, "c": 10.29, "beta": 119.75}, "sites": [["Ba", "4a", 0, 0.0678, 0], ["Cm", "4a", 0.17, 0.4022, 0.5048], ["Cm", "4a", 0.3241, 0.0647, 0.0127], ["Si", "4a", 0.2409, 0.2665, 0.235], ["Si", "4a", 0.4068, 0.2254, 0.7732], ["S", "4a", 0.1689, 0.2648, 0.9959], ["S", "4a", 0.1736, 0.1426, 0.3385], ["S", "4a", 0.2328, 0.481, 0.2985], ["S", "4a", 0.2591, 0.1496, 0.7035], ["S", "4a", 0.3818, 0.1744, 0.3063], ["S", "4a", 0.3876, 0.4305, 0.6752], ["S", "4a", 0.4892, 0.2206, 0.0123], ["S", "4a", 0.4895, 0.0952, 0.7054]], "relaxed_in": "r²SCAN", "starting_structure": "a guess, made by putting other elements into another crystal's structure, with its cell estimated from like compounds, by learned potentials and a fit to DFT's volumes"}, "values": {"mean_charges_e": {"Ba": 1.54, "Cm": 1.93, "Si": 2.7, "S": -1.35}, "charges_of_unlike_sites_e": {"S1": -1.36, "S2": -1.36, "S3": -1.32, "S4": -1.35, "S5": -1.36, "S6": -1.38, "S7": -1.36, "S8": -1.32}, "mean_basin_volumes_Å3": {"Ba": 27.1, "Cm": 20.2, "Si": 5.5, "S": 30.2}}, "ground_state": {"method": "r²SCAN", "program": "our DFT code", "energy_above_hull_meV_per_atom": 0, "magnetic_order": "ferromagnetic", "kind_of_order_is_decided_in_this_method": false}, "notes_on_the_results": {"notes": ["The remaining notes are on the crystal's structure and ground state.", "The magnetic order is undecided, since the lowest states are too close to rank with confidence."]}, "run_times": {"this_property": ["Our DFT code, r²SCAN single point with Bader charges (26 atoms, 4×4×4 k-mesh, spin-polarised): 3.9 min on 16 vCPUs (Intel Xeon)."]}}